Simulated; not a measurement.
{"series": "The 180° wall on (31-40), an IDB* with a kink every 3½ cells, whose step moves those kinks, in crystals of the wurtzite family on their own lattices", "what_changes": "the crystal", "about": "These values are gathered from the members' own records, and the series may have further members that aren't given here. A pair of members is compared in the methods that have both. The methods disagree on it if two put it in opposite orders, each by more than any stated margin, and it's otherwise too close to tell if one is within that margin. Signs are counted likewise. A percentage is null where the mean size is within the margin. Agreement between methods doesn't show that they're right.", "quantities": [{"quantity": "the wall's energy, in mJ/m²", "methods_and_checks": ["Plane-wave PAW DFT at 0 K in the DFT code. r²SCAN+rVV10, r²SCAN and PBEsol each have their own structures, and the LDA and HSE06 are single points on the first's, scaled to their own lattices. No directly measured wall energy was found to check these against."], "members": [{"member": "AgI", "note": "The values are those of the plain join, though the search found a lower structure in at least one functional.", "r²SCAN+rVV10": 12.7, "r²SCAN": 25.9, "PBEsol": 27.4, "LDA": 21.8, "HSE06": 63.4}, {"member": "AlN", "r²SCAN+rVV10": 285.8, "r²SCAN": 272.1, "PBEsol": 281.0, "LDA": 296.1, "HSE06": 276.5}, {"member": "AlP", "r²SCAN+rVV10": 238.9, "r²SCAN": 226.2, "PBEsol": 220.9, "LDA": 233.7, "HSE06": 225.6}, {"member": "BN", "r²SCAN+rVV10": 921.2, "r²SCAN": 895.3, "PBEsol": 910.1, "LDA": 964.3, "HSE06": 912.5}, {"member": "BeO", "r²SCAN+rVV10": 253.3, "r²SCAN": 237.2, "PBEsol": 245.9, "LDA": 275.6, "HSE06": 228.7}, {"member": "CdS", "r²SCAN+rVV10": 132.2, "r²SCAN": 115.8, "PBEsol": 115.2, "LDA": 136.9, "HSE06": 104.9}, {"member": "CdSe", "r²SCAN+rVV10": 119.6, "r²SCAN": 104.4, "PBEsol": 103.4, "LDA": 123.0, "HSE06": 97.7}, {"member": "CuBr", "note": "The values are those of the plain join, though the search found a lower structure in at least one functional.", "r²SCAN+rVV10": 10.9, "r²SCAN": 15.8, "PBEsol": 9.8, "LDA": 17.6, "HSE06": 72.2}, {"member": "CuI", "note": "The values are those of the plain join, though the search found a lower structure in at least one functional.", "r²SCAN+rVV10": 29.1, "r²SCAN": 35.9, "PBEsol": 33.5, "LDA": 39.0, "HSE06": 76.7}, {"member": "GaN", "r²SCAN+rVV10": 381.1, "r²SCAN": 358.4, "PBEsol": 355.3, "LDA": 387.8, "HSE06": 346.4}, {"member": "GaP", "r²SCAN+rVV10": 299.3, "r²SCAN": 279.5, "PBEsol": 265.9, "LDA": 288.8, "HSE06": 267.3}, {"member": "InN", "note": "In r²SCAN+rVV10 the filled and empty levels of one structure lie only 0.07 eV apart, so its charges may not be where they are named. In LDA the filled and empty levels of one structure lie only 0.00 eV apart, so its charges may not be where they are named. In r²SCAN the filled and empty levels of one structure lie only 0.08 eV apart, so its charges may not be where they are named. In PBEsol the filled and empty levels of one structure lie only 0.00 eV apart, so its charges may not be where they are named.", "r²SCAN+rVV10": 251.0, "r²SCAN": 231.0, "PBEsol": 228.1, "LDA": 250.5, "HSE06": 223.9}, {"member": "LiI", "r²SCAN+rVV10": 31.2, "r²SCAN": 25.8, "PBEsol": 25.6, "LDA": 32.8, "HSE06": 23.7}, {"member": "MgS", "r²SCAN+rVV10": 101.4, "r²SCAN": 92.6, "PBEsol": 90.0, "LDA": 100.5, "HSE06": 85.5}, {"member": "MgSe", "r²SCAN+rVV10": 92.8, "r²SCAN": 84.0, "PBEsol": 81.6, "LDA": 91.4, "HSE06": 78.1}, {"member": "MgTe", "r²SCAN+rVV10": 81.8, "r²SCAN": 73.5, "PBEsol": 72.0, "LDA": 80.5, "HSE06": 70.9}, {"member": "SiC", "r²SCAN+rVV10": 530.5, "r²SCAN": 512.5, "PBEsol": 526.4, "LDA": 546.2, "HSE06": 534.5}, {"member": "ZnO", "r²SCAN+rVV10": 204.5, "r²SCAN": 185.1, "PBEsol": 178.6, "LDA": 207.5, "HSE06": 161.0}, {"member": "ZnS", "r²SCAN+rVV10": 191.1, "r²SCAN": 173.2, "PBEsol": 174.1, "LDA": 199.8, "HSE06": 154.4}, {"member": "ZnSe", "r²SCAN+rVV10": 168.2, "r²SCAN": 151.3, "PBEsol": 151.1, "LDA": 173.2, "HSE06": 138.3}], "agreement": {"margin": 2.0, "all methods": {"on_each_member's_sign": {"agree": 20, "disagree": 0}, "on_each_pair's_order": {"agree": 181, "disagree": 6, "too_close_to_tell": 3}}, "r²SCAN against r²SCAN+rVV10": {"on_each_member's_sign": {"agree": 20, "disagree": 0}, "on_each_pair's_order": {"agree": 187, "disagree": 1, "too_close_to_tell": 2}, "mean_difference": -12.1, "mean_absolute_difference_as_percent_of_the_mean_size": 6.7, "mean_absolute_difference_in_changes_between_members_as_percent_of_their_mean_size": 5.2}, "PBEsol against r²SCAN+rVV10": {"on_each_member's_sign": {"agree": 20, "disagree": 0}, "on_each_pair's_order": {"agree": 186, "disagree": 2, "too_close_to_tell": 2}, "mean_difference": -12.0, "mean_absolute_difference_as_percent_of_the_mean_size": 6.4, "mean_absolute_difference_in_changes_between_members_as_percent_of_their_mean_size": 6.0}, "LDA against r²SCAN+rVV10": {"on_each_member's_sign": {"agree": 20, "disagree": 0}, "on_each_pair's_order": {"agree": 187, "disagree": 2, "too_close_to_tell": 1}, "mean_difference": 6.52, "mean_absolute_difference_as_percent_of_the_mean_size": 3.9, "mean_absolute_difference_in_changes_between_members_as_percent_of_their_mean_size": 5.4}, "HSE06 against r²SCAN+rVV10": {"on_each_member's_sign": {"agree": 20, "disagree": 0}, "on_each_pair's_order": {"agree": 181, "disagree": 5, "too_close_to_tell": 4}, "mean_difference": -9.72, "mean_absolute_difference_as_percent_of_the_mean_size": 12.0, "mean_absolute_difference_in_changes_between_members_as_percent_of_their_mean_size": 14.4}}}, {"quantity": "the barrier to one step of the whole wall, in mJ/m²", "methods_and_checks": ["Plane-wave PAW DFT at 0 K in the DFT code. r²SCAN+rVV10, r²SCAN and PBEsol each have their own structures, and the LDA and HSE06 are single points on the first's, scaled to their own lattices. These barriers are for a periodic cell, and none has been checked against a measurement. In AlN eight defects' effects on one changed by 100% of their mean size, on average, in a cell of twice the area."], "members": [{"member": "AgI", "note": "The values are those of the plain join, though the search found a lower structure in at least one functional. In r²SCAN+rVV10: The band passes a form that lies at least 39 meV below both its ends (22% of its height), which the values leave out. In r²SCAN: The band passes a form that lies at least 19 meV below both its ends (13% of its height), which the values leave out. In PBEsol: The band passes a form that lies at least 35 meV below both its ends (17% of its height), which the values leave out. A barrier is its band's top over that join, and the images can step over a well. ", "r²SCAN+rVV10": 17.6, "r²SCAN": 15.7, "PBEsol": 21.4, "LDA": 27.2, "HSE06": 13.1}, {"member": "AlN", "r²SCAN+rVV10": 147.5, "r²SCAN": 147.5, "PBEsol": 134.5, "LDA": 141.9, "HSE06": 145.5}, {"member": "AlP", "r²SCAN+rVV10": 120.9, "r²SCAN": 121.7, "PBEsol": 110.9, "LDA": 114.4, "HSE06": 121.1}, {"member": "BN", "r²SCAN+rVV10": 463.0, "r²SCAN": 462.3, "PBEsol": 457.7, "LDA": 475.0, "HSE06": 486.0}, {"member": "BeO", "r²SCAN+rVV10": 143.5, "r²SCAN": 142.1, "PBEsol": 135.6, "LDA": 148.1, "HSE06": 142.8}, {"member": "CdS", "r²SCAN+rVV10": 46.0, "r²SCAN": 45.2, "PBEsol": 48.9, "LDA": 53.5, "HSE06": 45.7}, {"member": "CdSe", "r²SCAN+rVV10": 44.3, "r²SCAN": 43.8, "PBEsol": 47.4, "LDA": 51.3, "HSE06": 44.1}, {"member": "CuBr", "note": "The values are those of the plain join, though the search found a lower structure in at least one functional. In r²SCAN+rVV10: The band passes a form that lies at least 26 meV below both its ends (16% of its height), which the values leave out. In PBEsol: The band passes a form that lies at least 36 meV below both its ends (19% of its height), which the values leave out. A barrier is its band's top over that join, and the images can step over a well. ", "r²SCAN+rVV10": 23.6, "r²SCAN": 23.1, "PBEsol": 27.0, "LDA": 33.7, "HSE06": 21.6}, {"member": "CuI", "note": "The values are those of the plain join, though the search found a lower structure in at least one functional. In r²SCAN+rVV10: The band passes a form that lies at least 48 meV below both its ends (16% of its height), which the values leave out. In PBEsol: The band passes a form that lies at least 48 meV below both its ends (15% of its height), which the values leave out. A barrier is its band's top over that join, and the images can step over a well. ", "r²SCAN+rVV10": 37.2, "r²SCAN": 32.2, "PBEsol": 40.4, "LDA": 48.1, "HSE06": 20.0}, {"member": "GaN", "r²SCAN+rVV10": 153.8, "r²SCAN": 152.7, "PBEsol": 147.3, "LDA": 156.8, "HSE06": 153.1}, {"member": "GaP", "r²SCAN+rVV10": 143.9, "r²SCAN": 143.9, "PBEsol": 137.1, "LDA": 143.4, "HSE06": 143.1}, {"member": "InN", "note": "In r²SCAN+rVV10 the filled and empty levels of one structure lie only 0.07 eV apart, so its charges may not be where they are named. In LDA the filled and empty levels of one structure lie only 0.00 eV apart, so its charges may not be where they are named. In r²SCAN the filled and empty levels of one structure lie only 0.08 eV apart, so its charges may not be where they are named. In PBEsol the filled and empty levels of one structure lie only 0.00 eV apart, so its charges may not be where they are named.", "r²SCAN+rVV10": 99.3, "r²SCAN": 98.6, "PBEsol": 97.8, "LDA": 104.2, "HSE06": 101.5}, {"member": "LiI", "r²SCAN+rVV10": 15.6, "r²SCAN": 14.1, "PBEsol": 14.6, "LDA": 17.1, "HSE06": 13.4}, {"member": "MgS", "r²SCAN+rVV10": 50.2, "r²SCAN": 50.2, "PBEsol": 45.4, "LDA": 48.2, "HSE06": 49.0}, {"member": "MgSe", "r²SCAN+rVV10": 46.5, "r²SCAN": 46.2, "PBEsol": 41.9, "LDA": 44.7, "HSE06": 44.9}, {"member": "MgTe", "r²SCAN+rVV10": 41.0, "r²SCAN": 41.7, "PBEsol": 37.7, "LDA": 39.9, "HSE06": 39.8}, {"member": "SiC", "r²SCAN+rVV10": 281.3, "r²SCAN": 281.5, "PBEsol": 263.5, "LDA": 269.1, "HSE06": 286.4}, {"member": "ZnO", "r²SCAN+rVV10": 65.0, "r²SCAN": 64.1, "PBEsol": 63.6, "LDA": 70.6, "HSE06": 64.2}, {"member": "ZnS", "r²SCAN+rVV10": 64.6, "r²SCAN": 63.5, "PBEsol": 66.7, "LDA": 72.2, "HSE06": 61.5}, {"member": "ZnSe", "r²SCAN+rVV10": 59.9, "r²SCAN": 59.1, "PBEsol": 61.8, "LDA": 66.4, "HSE06": 57.4}], "agreement": {"margin": 2.0, "all methods": {"on_each_member's_sign": {"agree": 20, "disagree": 0}, "on_each_pair's_order": {"agree": 175, "disagree": 8, "too_close_to_tell": 7}}, "r²SCAN against r²SCAN+rVV10": {"on_each_member's_sign": {"agree": 20, "disagree": 0}, "on_each_pair's_order": {"agree": 185, "disagree": 0, "too_close_to_tell": 5}, "mean_difference": -0.775, "mean_absolute_difference_as_percent_of_the_mean_size": 0.9, "mean_absolute_difference_in_changes_between_members_as_percent_of_their_mean_size": 1.2}, "PBEsol against r²SCAN+rVV10": {"on_each_member's_sign": {"agree": 20, "disagree": 0}, "on_each_pair's_order": {"agree": 177, "disagree": 4, "too_close_to_tell": 9}, "mean_difference": -3.18, "mean_absolute_difference_as_percent_of_the_mean_size": 5.1, "mean_absolute_difference_in_changes_between_members_as_percent_of_their_mean_size": 6.7}, "LDA against r²SCAN+rVV10": {"on_each_member's_sign": {"agree": 20, "disagree": 0}, "on_each_pair's_order": {"agree": 177, "disagree": 6, "too_close_to_tell": 7}, "mean_difference": 3.06, "mean_absolute_difference_as_percent_of_the_mean_size": 5.8, "mean_absolute_difference_in_changes_between_members_as_percent_of_their_mean_size": 7.3}, "HSE06 against r²SCAN+rVV10": {"on_each_member's_sign": {"agree": 20, "disagree": 0}, "on_each_pair's_order": {"agree": 183, "disagree": 0, "too_close_to_tell": 7}, "mean_difference": -0.525, "mean_absolute_difference_as_percent_of_the_mean_size": 3.5, "mean_absolute_difference_in_changes_between_members_as_percent_of_their_mean_size": 5.7}}}]}